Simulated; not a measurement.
{"material": "Fm-3m CdO(100) on P-3m1 SnSe₂(0001)", "family": "junctions of semiconductors and insulators", "design": {"substrate": "SnSe2", "film": "CdO", "fit": 1}, "method": "One abrupt interface between two stoichiometric slabs in vacuum, at 0 K, with the film strained to the substrate. Indices are on the axes of each space group's standard setting. Each crystal was relaxed beforehand in r²SCAN+rVV10 in VASP. The learned potential PET-MAD ranked its faces and endings, and with D3 chose the arrangement, and but for magnetic metals and some other magnets set the film's thinning and inner displacements and each slab's far face, which DFT holds as they are. r²SCAN+rVV10 in our DFT code (PAW, 480 eV, dipole correction) relaxed up to 6 Å on each side of the interface, and the same atoms of each slab alone, for up to three pairs of endings. The values are those of the pair with the highest work of separation less the cost of its two cuts, which is the potential's less what the bare slabs gain in DFT. Band edges are those of the unstrained bulk crystals in HSE06, plus any spin–orbit shift from r²SCAN in VASP, lined up by the atoms' potentials in each slab's middle, and followed to the interface along any field there.", "check_against_measurements": {"summary": "The valence offsets were compared with published measurements on 103 pairs, whatever face was measured, and the conduction offsets on 40, many of them derived from measured gaps. They were 0.91 and 0.93 eV off (root mean square). Half of the valence offsets were within 0.38 eV, but 19 missed by over 1 eV, and the worst by 3.9 eV. Sorted afterwards, those with a face that is said to be made neutral by a partly filled plane, or with a warning of a field, did no better than predicting no change, and those with a gap of over 6 eV were about 1.2 eV off. The work and the dipole are unchecked. About a fifth of the library was added after this comparison: most of its magnets, ordered alloys and semimetals, every crystal of over 24 atoms, and those with Pr, Nd or a noble gas.", "properties": {"valence offset": {"bar": "missed, with a mean error in a change of 0.92 eV, against a bar of 0.35 and 1.76 for predicting no change", "least_change_taken_as_resolved": "0.95 eV"}, "conduction offset": {"bar": "missed, with a mean error in a change of 0.70 eV, against a bar of 0.35 and 1.42 for predicting no change", "least_change_taken_as_resolved": "0.95 eV"}}}, "known_limit": "Our DFT code often warns that a k-mesh, which is shifted off Γ, lacks the crystal's symmetry. For 107 bulk crystals with that warning, the HSE06 gaps were within 0.1 eV of VASP's. Its effect on the slabs is untested.", "warnings": ["Nothing tests how far the two crystals would react in time, or whether this interface could be grown. Other faces, endings or oxygen contents can give very different values."], "caution": "Some of these results are doubtful; see the notes after them.", "substrate": {"formula": "SnSe2", "space_group": "P-3m1", "lattice_lengths_A": [3.835, 3.835, 6.22], "face": "(0001)", "cells_in_the_ending": 1, "outer_planes_before_relaxing": "Se, Sn at 1.6 Å", "on_the_relaxed_bare_face": "each element's outermost atom lies at a depth of 0.0 Å for Se and 1.6 Å for Sn", "hse06_gap_eV": 1.27, "r2scan_rvv10_gap_without_spin_orbit_coupling_eV": 0.89, "spin_orbit_coupling_included": true, "bare_ionisation_energy_eV": 6.45, "bare_electron_affinity_eV": 5.19}, "film": {"formula": "CdO", "space_group": "Fm-3m", "lattice_lengths_A": [4.706, 4.706, 4.706], "face": "(100)", "cells_in_the_ending": 1, "outer_planes_before_relaxing": "CdO, CdO at 2.4 Å", "on_the_relaxed_bare_face": "each element's outermost atom lies at a depth of 0.0 Å for O and 0.0 Å for Cd", "note": "The lattice lengths are the unstrained crystal's, and the bare levels the strained film's.", "hse06_gap_eV": 0.88, "r2scan_rvv10_gap_without_spin_orbit_coupling_eV": 0.06, "spin_orbit_coupling_included": true, "bare_ionisation_energy_eV": 5.71, "bare_electron_affinity_eV": 4.84}, "fit": "6 cells of CdO(100) on 5 of SnSe₂(0001), with [01-1] along [1-100], in 63.7 Å² and 180 atoms; the film is strained by −0.2% and −4.0% in the plane and +2.4% along its normal", "values": {"valence_offset_eV": 0.26, "conduction_offset_eV": -0.13, "work_of_separation_J_per_m2": 0.49, "shortest_distance_across_A": 2.96, "interface_dipole_eV": -0.48, "alignment": "between types I and II, as the two conduction edges are nearly level"}, "standard_errors": {}, "definitions": {"valence_offset_eV": "The film's valence edge less the substrate's.", "conduction_offset_eV": "The film's conduction edge less the substrate's.", "work_of_separation_J_per_m2": "The energy to part the interface into two relaxed slabs, with the film still strained.", "shortest_distance_across_A": "The shortest distance between an atom of the substrate and one of the film.", "interface_dipole_eV": "How far joining raises the film's levels against the substrate's, from where a common vacuum level puts them."}, "search": ["the learned potential PET-MAD, with D3's dispersion, relaxed 32 placings, and has a work of separation of 0.51 J/m² for this one", "SnSe₂ ends, before relaxing and in one cell of its face, in Se, Sn at 1.6 Å", "CdO ends, before relaxing and in one cell of its face, in CdO, CdO at 2.4 Å"], "other_endings": [], "bonding": "shortest distance across 2.96 Å (Cd–Se, the film's atom first); contacts within 1.17 times their covalent radii and 0.7 Å of both atoms' shortest: Cd–Se 4.7 per nm² at 2.96–3.02 Å", "structure": {"cell_A": [[0.0, 6.642, 0.0], [-9.586, -3.321, 0.0], [0.0, 0.0, 60.48]], "symbols": "Se Sn Se Se Sn Se Se Sn Se Se Sn Se Se Sn Se Se Sn Se Se Sn Se Se Sn Se Se Sn Se Se Sn Se Se Sn Se Se Sn Se Se Sn Se Se Sn Se Se Sn Se Se Sn Se Se Sn Se Se Sn Se Se Sn Se Se Sn Se Cd O Cd O Cd O Cd O Cd O Cd O Cd O Cd O Cd O Cd O Cd O Cd O Cd O Cd O Cd O Cd O Cd O Cd O Cd O Cd O Cd O Cd O Cd O Cd O Cd O Cd O Cd O Cd O Cd O Cd O Cd O Cd O Cd O Cd O Cd O Cd O Cd O Cd O Cd O Cd O Cd O Cd O Cd O Cd O Cd O Cd O Cd O Cd O Cd O Cd O Cd O Cd O Cd O Cd O Cd O Cd O Cd O Cd O Cd O Cd O", "substrate_atoms": 60, "positions_from_the_learned_potential_A": [[-5.74, 1.11, 7.12], [-7.66, 0.0, 8.68], [-7.66, 2.22, 10.26], [-5.75, 1.11, 13.29], [-7.67, -0.0, 14.87], [-7.67, 2.21, 16.44], [-5.75, 1.11, 19.51], [-7.67, -0.0, 21.09], [-7.67, 2.21, 22.66], [-5.77, 1.07, 25.68], [-7.69, -0.04, 27.23], [-7.68, 2.16, 28.81], [-1.91, 1.11, 7.12], [-3.83, 0.0, 8.68], [-3.83, 2.22, 10.26], [-1.92, 1.11, 13.29], [-3.83, -0.0, 14.87], [-3.83, 2.21, 16.44], [-1.92, 1.11, 19.51], [-3.83, -0.0, 21.09], [-3.83, 2.21, 22.66], [-1.92, 1.07, 25.68], [-3.85, -0.04, 27.23], [-3.84, 2.16, 28.82], [-3.83, 4.43, 7.12], [-5.74, 3.32, 8.68], [-5.75, -1.1, 10.26], [-3.83, 4.43, 13.29], [-5.75, 3.32, 14.87], [-5.75, -1.11, 16.44], [-3.83, 4.43, 19.51], [-5.75, 3.32, 21.09], [-5.75, -1.11, 22.66], [-3.83, 4.4, 25.67], [-5.74, 3.28, 27.23], [-5.75, -1.17, 28.81], [-7.66, -2.21, 7.12], [-9.58, -3.32, 8.68], [-9.58, -1.1, 10.26], [-7.67, -2.21, 13.29], [0.0, 0.0, 14.87], [0.0, 2.21, 16.44], [-7.67, -2.21, 19.51], [0.0, 0.0, 21.09], [0.0, 2.21, 22.66], [-7.66, -2.24, 25.68], [-9.58, 3.29, 27.23], [-9.58, -1.17, 28.82], [-9.58, 1.11, 7.12], [-1.91, 3.32, 8.68], [-1.91, 5.54, 10.26], [0.0, 4.43, 13.29], [-1.92, 3.32, 14.87], [-1.92, 5.53, 16.44], [0.0, 4.43, 19.51], [-1.92, 3.32, 21.09], [-1.92, 5.53, 22.66], [-0.01, 4.4, 25.67], [-1.92, 3.29, 27.22], [-1.92, 5.48, 28.8], [-3.48, 3.79, 53.36], [-1.88, 2.13, 53.36], [-1.88, 2.13, 50.99], [-3.48, 3.79, 50.98], [-3.48, 3.79, 48.61], [-1.88, 2.13, 48.61], [-1.88, 2.13, 46.2], [-3.48, 3.79, 46.2], [-3.48, 3.79, 43.79], [-1.88, 2.13, 43.79], [-1.88, 2.13, 41.38], [-3.48, 3.79, 41.38], [-3.48, 3.79, 38.97], [-1.88, 2.13, 38.97], [-1.88, 2.13, 36.56], [-3.48, 3.79, 36.56], [-3.48, 3.79, 34.17], [-1.88, 2.13, 34.2], [-1.88, 2.13, 31.79], [-3.48, 3.79, 31.83], [-3.48, 0.47, 53.36], [-1.88, 5.45, 53.36], [-1.88, 5.45, 50.99], [-3.48, 0.47, 50.98], [-3.48, 0.47, 48.61], [-1.88, 5.45, 48.61], [-1.88, 5.45, 46.2], [-3.48, 0.47, 46.2], [-3.48, 0.47, 43.79], [-1.88, 5.45, 43.79], [-1.88, 5.45, 41.38], [-3.48, 0.47, 41.38], [-3.48, 0.47, 38.97], [-1.88, 5.45, 38.97], [-1.88, 5.45, 36.56], [-3.48, 0.47, 36.56], [-3.48, 0.47, 34.17], [-1.88, 5.45, 34.2], [-1.88, 5.45, 31.77], [-3.48, 0.48, 31.83], [-6.67, 3.79, 53.36], [-5.08, 2.13, 53.36], [-5.08, 2.13, 50.99], [-6.67, 3.79, 50.98], [-6.67, 3.79, 48.61], [-5.08, 2.13, 48.61], [-5.08, 2.13, 46.2], [-6.67, 3.79, 46.2], [-6.67, 3.79, 43.79], [-5.08, 2.13, 43.79], [-5.08, 2.13, 41.38], [-6.67, 3.79, 41.38], [-6.67, 3.79, 38.97], [-5.08, 2.13, 38.97], [-5.08, 2.13, 36.56], [-6.67, 3.79, 36.56], [-6.67, 3.79, 34.17], [-5.08, 2.13, 34.2], [-5.08, 2.13, 31.78], [-6.67, 3.79, 31.83], [-6.67, 0.47, 53.36], [-5.08, -1.19, 53.36], [-5.08, -1.19, 50.99], [-6.67, 0.47, 50.98], [-6.67, 0.47, 48.61], [-5.08, -1.19, 48.61], [-5.08, -1.19, 46.2], [-6.67, 0.47, 46.2], [-6.67, 0.47, 43.79], [-5.08, -1.19, 43.79], [-5.08, -1.19, 41.38], [-6.67, 0.47, 41.38], [-6.67, 0.47, 38.97], [-5.08, -1.19, 38.97], [-5.08, -1.19, 36.56], [-6.67, 0.47, 36.56], [-6.68, 0.47, 34.17], [-5.08, -1.19, 34.19], [-5.07, -1.19, 31.78], [-6.68, 0.47, 31.83], [-0.28, 0.47, 53.36], [-8.27, 2.13, 53.36], [-8.27, 2.13, 50.99], [-0.28, 0.47, 50.98], [-0.28, 0.47, 48.61], [-8.27, 2.13, 48.61], [-8.27, 2.13, 46.2], [-0.28, 0.47, 46.2], [-0.28, 0.47, 43.79], [-8.27, 2.13, 43.79], [-8.27, 2.13, 41.38], [-0.28, 0.47, 41.38], [-0.28, 0.47, 38.97], [-8.27, 2.13, 38.97], [-8.27, 2.13, 36.56], [-0.28, 0.47, 36.56], [-0.28, 0.47, 34.17], [-8.27, 2.13, 34.2], [-8.28, 2.13, 31.78], [-0.28, 0.48, 31.83], [-0.28, 3.79, 53.36], [-8.27, -1.19, 53.36], [-8.27, -1.19, 50.99], [-0.28, 3.79, 50.98], [-0.28, 3.79, 48.61], [-8.27, -1.19, 48.61], [-8.27, -1.19, 46.2], [-0.28, 3.79, 46.2], [-0.28, 3.79, 43.79], [-8.27, -1.19, 43.79], [-8.27, -1.19, 41.38], [-0.28, 3.79, 41.38], [-0.28, 3.79, 38.97], [-8.27, -1.19, 38.97], [-8.27, -1.19, 36.56], [-0.28, 3.79, 36.56], [-0.28, 3.79, 34.17], [-8.27, -1.19, 34.2], [-8.27, -1.19, 31.78], [-0.28, 3.79, 31.84]], "relaxed_positions_A": [[-5.74, 1.11, 7.12], [-7.66, 0.0, 8.68], [-7.66, 2.22, 10.26], [-5.75, 1.11, 13.29], [-7.67, 0.0, 14.87], [-7.67, 2.21, 16.44], [-5.75, 1.11, 19.51], [-7.67, 0.0, 21.09], [-7.67, 2.21, 22.66], [-5.76, 1.08, 25.69], [-7.69, -0.03, 27.25], [-7.68, 2.17, 28.83], [-1.91, 1.11, 7.12], [-3.83, 0.0, 8.68], [-3.83, 2.22, 10.26], [-1.92, 1.11, 13.29], [-3.83, 0.0, 14.87], [-3.83, 2.21, 16.44], [-1.92, 1.11, 19.51], [-3.83, 0.0, 21.09], [-3.83, 2.21, 22.66], [-1.92, 1.08, 25.7], [-3.85, -0.03, 27.26], [-3.84, 2.16, 28.85], [-3.83, 4.43, 7.12], [-5.74, 3.32, 8.68], [-5.75, -1.1, 10.26], [-3.83, 4.43, 13.29], [-5.75, 3.32, 14.87], [-5.75, -1.11, 16.44], [-3.83, 4.43, 19.51], [-5.75, 3.32, 21.09], [-5.75, -1.11, 22.66], [-3.82, 4.41, 25.68], [-5.74, 3.29, 27.25], [-5.75, -1.16, 28.84], [-7.66, -2.21, 7.12], [-9.58, -3.32, 8.68], [-9.58, -1.1, 10.26], [-7.67, -2.21, 13.29], [0.0, 0.0, 14.87], [0.0, 2.21, 16.44], [-7.67, -2.21, 19.51], [0.0, 0.0, 21.09], [0.0, 2.21, 22.66], [-7.66, -2.24, 25.69], [-9.58, 3.29, 27.26], [-9.58, -1.16, 28.85], [-9.58, 1.11, 7.12], [-1.91, 3.32, 8.68], [-1.91, 5.54, 10.26], [0.0, 4.43, 13.29], [-1.92, 3.32, 14.87], [-1.92, 5.53, 16.44], [0.0, 4.43, 19.51], [-1.92, 3.32, 21.09], [-1.92, 5.53, 22.66], [-0.0, 4.41, 25.68], [-1.92, 3.29, 27.25], [-1.92, 5.5, 28.83], [-3.48, 3.79, 53.36], [-1.88, 2.13, 53.36], [-1.88, 2.13, 50.99], [-3.48, 3.79, 50.98], [-3.48, 3.79, 48.61], [-1.88, 2.13, 48.61], [-1.88, 2.13, 46.2], [-3.48, 3.79, 46.2], [-3.48, 3.79, 43.79], [-1.88, 2.13, 43.79], [-1.88, 2.13, 41.38], [-3.48, 3.79, 41.38], [-3.48, 3.79, 38.97], [-1.88, 2.13, 38.97], [-1.88, 2.13, 36.56], [-3.48, 3.79, 36.56], [-3.48, 3.79, 34.17], [-1.88, 2.13, 34.18], [-1.88, 2.13, 31.79], [-3.48, 3.79, 31.82], [-3.48, 0.47, 53.36], [-1.88, 5.45, 53.36], [-1.88, 5.45, 50.99], [-3.48, 0.47, 50.98], [-3.48, 0.47, 48.61], [-1.88, 5.45, 48.61], [-1.88, 5.45, 46.2], [-3.48, 0.47, 46.2], [-3.48, 0.47, 43.79], [-1.88, 5.45, 43.79], [-1.88, 5.45, 41.38], [-3.48, 0.47, 41.38], [-3.48, 0.47, 38.97], [-1.88, 5.45, 38.97], [-1.88, 5.45, 36.56], [-3.48, 0.47, 36.56], [-3.48, 0.47, 34.17], [-1.88, 5.45, 34.18], [-1.88, 5.45, 31.79], [-3.48, 0.48, 31.82], [-6.68, 3.79, 53.36], [-5.08, 2.13, 53.36], [-5.08, 2.13, 50.99], [-6.68, 3.79, 50.98], [-6.68, 3.79, 48.61], [-5.08, 2.13, 48.61], [-5.08, 2.13, 46.2], [-6.68, 3.79, 46.2], [-6.68, 3.79, 43.79], [-5.08, 2.13, 43.79], [-5.08, 2.13, 41.38], [-6.68, 3.79, 41.38], [-6.68, 3.79, 38.97], [-5.08, 2.13, 38.97], [-5.08, 2.13, 36.56], [-6.68, 3.79, 36.56], [-6.67, 3.79, 34.17], [-5.08, 2.13, 34.18], [-5.08, 2.13, 31.78], [-6.67, 3.79, 31.82], [-6.68, 0.47, 53.36], [-5.08, -1.19, 53.36], [-5.08, -1.19, 50.99], [-6.68, 0.47, 50.98], [-6.68, 0.47, 48.61], [-5.08, -1.19, 48.61], [-5.08, -1.19, 46.2], [-6.68, 0.47, 46.2], [-6.68, 0.47, 43.79], [-5.08, -1.19, 43.79], [-5.08, -1.19, 41.38], [-6.68, 0.47, 41.38], [-6.68, 0.47, 38.97], [-5.08, -1.19, 38.97], [-5.08, -1.19, 36.56], [-6.68, 0.47, 36.56], [-6.68, 0.47, 34.17], [-5.08, -1.19, 34.18], [-5.07, -1.19, 31.78], [-6.68, 0.47, 31.82], [-0.28, 0.47, 53.36], [-8.28, 2.13, 53.36], [-8.27, 2.13, 50.99], [-0.28, 0.47, 50.98], [-0.28, 0.47, 48.61], [-8.27, 2.13, 48.61], [-8.27, 2.13, 46.2], [-0.28, 0.47, 46.2], [-0.28, 0.47, 43.79], [-8.27, 2.13, 43.79], [-8.27, 2.13, 41.38], [-0.28, 0.47, 41.38], [-0.28, 0.47, 38.97], [-8.27, 2.13, 38.97], [-8.27, 2.13, 36.56], [-0.28, 0.47, 36.56], [-0.28, 0.47, 34.17], [-8.27, 2.13, 34.18], [-8.28, 2.13, 31.78], [-0.28, 0.48, 31.82], [-0.28, 3.79, 53.36], [-8.28, -1.19, 53.36], [-8.27, -1.19, 50.99], [-0.28, 3.79, 50.98], [-0.28, 3.79, 48.61], [-8.27, -1.19, 48.61], [-8.27, -1.19, 46.2], [-0.28, 3.79, 46.2], [-0.28, 3.79, 43.79], [-8.27, -1.19, 43.79], [-8.27, -1.19, 41.38], [-0.28, 3.79, 41.38], [-0.28, 3.79, 38.97], [-8.27, -1.19, 38.97], [-8.27, -1.19, 36.56], [-0.28, 3.79, 36.56], [-0.28, 3.79, 34.17], [-8.27, -1.19, 34.18], [-8.27, -1.19, 31.78], [-0.29, 3.79, 31.82]], "largest_force_eV_per_A": 0.026}, "notes_on_the_results": {"warnings": ["r²SCAN all but closes CdO's gap, so its edges are less sure."]}, "run_times": ["structure search with the learned potential PET-MAD and D3 (180 atoms): 251 s on 16 vCPUs (AMD EPYC).", "r²SCAN+rVV10 potentials and edges of a bulk crystal in our DFT code, 2 runs (2 to 3 atoms): 5 to 6 s each on 16 vCPUs (AMD EPYC, Intel Xeon).", "HSE06 band edges of a bulk crystal in our DFT code, 2 runs (2 to 3 atoms): 5 to 6 s each on 16 vCPUs (AMD EPYC).", "r²SCAN+rVV10 relaxation of a slab in our DFT code, 3 runs (60 to 180 atoms): 63 to 704 s each on 16 vCPUs (AMD EPYC, Intel Xeon).", "r²SCAN+rVV10 single point of a slab in our DFT code, 3 runs (60 to 180 atoms): 51 to 414 s each on 16 vCPUs (AMD EPYC, Intel Xeon)."]}